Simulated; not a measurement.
{"material": "amorphous Ge₂₅Se₇₅", "family": "chalcogenide glasses", "design": {"Ge": 25, "As": 0, "Sb": 0, "Si": 0, "Ga": 0, "chalcogens": {"Se": 100}}, "nominal_atomic_percent": {"Ge": 25, "Se": 75.0}, "method": "One small cell of this glass, which a learned potential quenched from the melt. r²SCAN-D3 in the DFT code relaxed the atoms without spin, in a cell whose volume the potential had set, and HSE06 was run on the result. A gap lies between a cell's highest filled and lowest empty levels at Γ. The gap without tail states leaves about four orbitals per hundred atoms out of each band. The formation energy is from the elements' crystals, with no correction. The quench is many orders of magnitude faster than any real melt's, and the glass has no hydrogen or pores, so a deposited film may be denser or lighter. This composition may crystallise or unmix when it is really melted. In tests r²SCAN-D3 lowered the potential's resting cells by 20 to 75 meV/atom, so the potential's structures are approximate.", "check_against_measurements": "None of these values has been checked against measurements.", "atoms_in_the_cell": {"Ge": 20, "Se": 60}, "shows_crystalline_order": false, "formation_energy_ev_per_atom": -0.123, "r2scan_gap_ev": 0.998, "r2scan_gap_without_tail_states_ev": 1.919, "hse06_gap_ev": 1.484, "hse06_gap_without_tail_states_ev": 2.534, "relaxation": {"converged": true, "steps": 21, "energy_change_ev": -2.624, "largest_force_left_ev_per_angstrom": 0.039}, "structure_from_the_learned_potential": {"cubic_cell_side_angstrom": 13.835, "positions_angstrom": {"Ge": [[9.851, 9.0, 13.146], [4.368, 4.883, 11.241], [3.843, 9.736, 6.709], [8.543, 0.657, 6.719], [4.947, 11.911, 12.413], [6.236, 4.461, 4.243], [4.694, 5.25, 0.85], [0.582, 3.674, 8.493], [5.735, 2.934, 7.561], [12.536, 0.557, 9.1], [11.147, 1.483, 12.286], [7.123, 3.806, 13.617], [8.067, 11.892, 0.092], [6.553, 11.825, 5.565], [1.132, 9.586, 5.366], [10.077, 7.441, 6.392], [4.14, 6.684, 8.519], [2.646, 1.496, 8.913], [5.308, 11.86, 2.212], [1.693, 12.935, 11.85]], "Se": [[12.213, 2.911, 8.883], [4.963, 1.043, 8.826], [7.821, 2.567, 11.72], [4.675, 3.109, 5.428], [7.958, 9.585, 0.618], [3.254, 8.978, 4.53], [7.172, 5.813, 5.97], [1.705, 11.85, 2.594], [5.783, 4.952, 9.026], [7.201, 12.273, 11.744], [13.261, 8.008, 4.882], [8.302, 12.829, 8.398], [6.281, 6.005, 12.978], [9.861, 10.1, 11.019], [5.513, 8.48, 7.787], [1.108, 13.459, 9.492], [8.72, 4.339, 1.493], [3.972, 10.665, 10.613], [3.271, 7.011, 10.661], [10.076, 0.91, 0.505], [3.72, 0.121, 12.578], [2.008, 3.244, 10.407], [10.793, 0.857, 5.867], [11.018, 13.551, 10.723], [4.506, 10.502, 0.455], [11.05, 5.289, 6.621], [10.764, 8.333, 9.747], [11.556, 9.261, 5.988], [5.106, 2.927, 0.665], [8.913, 7.704, 8.463], [11.413, 4.821, 4.359], [13.449, 1.852, 12.784], [12.706, 7.46, 0.983], [0.598, 5.988, 8.038], [1.524, 4.258, 1.525], [1.658, 2.275, 6.905], [10.389, 12.409, 0.329], [5.152, 6.196, 2.962], [9.653, 6.636, 12.968], [0.45, 11.746, 4.569], [8.412, 7.357, 4.693], [0.019, 13.457, 13.451], [3.558, 13.163, 3.2], [2.622, 5.964, 6.827], [13.592, 3.994, 4.574], [4.552, 11.988, 6.831], [2.526, 5.854, 0.115], [1.662, 9.738, 7.679], [8.108, 2.826, 7.553], [7.08, 0.208, 4.899], [6.907, 13.434, 1.471], [6.445, 10.371, 3.705], [8.401, 11.04, 6.855], [11.856, 9.599, 0.46], [0.972, 5.61, 3.369], [7.867, 2.998, 3.251], [12.008, 13.14, 7.124], [10.005, 3.447, 11.569], [11.943, 6.109, 13.068], [1.857, 10.564, 11.633]]}}, "structure_relaxed_by_dft": {"cubic_cell_side_angstrom": 13.835, "positions_angstrom": {"Ge": [[10.374, 9.155, 13.147], [4.289, 4.434, 11.153], [3.624, 9.796, 6.855], [8.595, 0.494, 6.738], [4.822, 11.643, 12.498], [6.427, 4.695, 4.323], [4.574, 5.123, 0.961], [0.462, 3.498, 8.127], [5.999, 3.032, 7.634], [12.572, 0.567, 9.308], [10.82, 1.722, 12.082], [6.95, 3.656, 13.692], [8.099, 11.806, 13.823], [6.449, 11.746, 5.665], [1.015, 9.855, 5.367], [10.23, 7.713, 6.455], [4.029, 6.597, 8.624], [2.773, 1.44, 8.698], [5.299, 11.859, 2.266], [1.799, 13.243, 11.66]], "Se": [[12.09, 2.923, 8.508], [5.121, 1.193, 8.816], [7.514, 2.49, 11.714], [4.898, 3.33, 5.551], [8.411, 9.547, 0.639], [3.133, 9.161, 4.599], [7.002, 6.233, 6.035], [1.634, 12.242, 2.648], [5.859, 5.016, 9.135], [7.037, 11.791, 11.675], [13.205, 8.323, 4.61], [8.281, 12.686, 8.426], [6.036, 5.802, 12.989], [10.658, 10.43, 11.089], [5.203, 8.61, 8.156], [1.931, 13.165, 9.289], [8.729, 4.23, 1.379], [3.499, 10.32, 11.027], [3.111, 6.592, 10.756], [10.145, 1.004, 0.436], [3.889, 13.828, 12.643], [1.944, 3.179, 10.06], [10.761, 0.471, 5.759], [10.336, 0.195, 10.418], [4.531, 10.349, 0.646], [11.043, 5.501, 6.517], [11.531, 8.721, 9.773], [11.415, 9.566, 5.529], [5.008, 2.803, 0.957], [9.674, 7.625, 8.801], [11.266, 4.866, 4.235], [13.113, 2.432, 12.224], [12.433, 7.215, 1.437], [0.542, 5.791, 7.465], [1.57, 3.661, 1.537], [1.727, 2.052, 6.676], [10.351, 12.54, 0.132], [5.143, 6.197, 2.992], [9.943, 6.84, 12.803], [0.537, 12.121, 4.703], [8.349, 7.855, 4.992], [0.208, 0.5, 13.143], [3.646, 13.388, 3.068], [2.756, 5.864, 6.764], [13.049, 3.384, 4.298], [4.456, 11.995, 6.927], [2.303, 5.542, 0.364], [1.416, 9.797, 7.727], [8.343, 2.745, 7.556], [6.891, 0.167, 5.108], [6.915, 13.341, 1.358], [6.372, 10.354, 3.767], [8.236, 10.862, 6.951], [12.48, 9.349, 0.448], [1.28, 4.362, 3.775], [7.928, 3.155, 3.285], [11.978, 13.029, 7.273], [9.525, 3.689, 11.532], [12.092, 6.014, 13.299], [1.47, 10.911, 12.06]]}}, "run_times": ["a learned potential's quench at 0.5 K/ps in LAMMPS, 4 melts to a run, 4 runs (400 atoms): 4,093 to 7,153 s each on 4 vCPUs (AMD EPYC, Intel Xeon).", "a learned potential's quench of 6 small cells in LAMMPS (80 atoms): 276 s on 4 vCPUs (AMD EPYC).", "r²SCAN-D3 relaxation, 6 runs (80 atoms): 290 to 515 s each on 16 vCPUs (AMD EPYC, Intel Xeon).", "r²SCAN-D3 single point, 6 runs (80 atoms): 8 to 27 s each on 16 vCPUs (AMD EPYC, Intel Xeon).", "HSE06 single point, 6 runs (80 atoms): 31 to 88 s each on 16 vCPUs (AMD EPYC, Intel Xeon)."]}